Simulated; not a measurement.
{"reaction": "SiH3N(CH3)2 + HI → SiH2IN(CH3)2 + H2", "what": "Protolysis in the gas: the I of HI takes the place of H on Si, and that leaves with its H.", "about": "One reaction of two uncharged molecules in the gas. The first is a precursor for atomic layer or chemical vapour deposition, a fragment of one or the product of its earlier exchanges, and the other a co-reactant, etchant, by-product or radical that it may meet. Such reactions run where doses overlap, and are only analogues of those on a surface. The reaction was listed by rule, so the same pair may react faster in another way, and its molecules may never have been made. Each is taken as a monomer, though some, such as BH3 and many of Al's, dimerise. Formulas show which atoms are joined, and no multiple bonds.", "method": {"program": "PySCF 2.15.1, in Gaussian basis sets with density fitting. Elements beyond Kr have scalar-relativistic core potentials, and lighter ones no relativity.", "search": "The learned potential OrbMol-v2 searched each molecule's shapes, conformers and spins. It sought the path from random guesses with the bonds half made, and by drawing the free molecules together, and followed each saddle down on both sides. Isomers of one complex are taken to interconvert freely.", "structures": "The lowest few forms of each molecule and the lowest path's saddles were relaxed in ωB97X-D3(BJ), in def2-TZVP with def2-SVP on C and H. So were that path's intermediates, and the reactants' complex and the deepest one where the potential binds them by over 34 kJ/mol, in one whole spin. That functional also gave the harmonic vibrations (by finite differences), the dipoles, the Mayer bond orders and the Hirshfeld charges, whose free atoms are spherical, spin-restricted Hartree–Fock ones.", "energies": "Single points on those structures in def2-TZVPD, with no counterpoise correction. ωB97M-V is the main method, and each molecule has the spin that is lowest in it. Open shells are unrestricted, and so is a singlet saddle, pair's complex or molecule with a partly filled d shell, where ωB97X-D3(BJ) finds that lower. Those states were tested for stability only in that functional, from which the others start. The d⁰ molecules of Cr, Ru and Os were tested too, unless a doubt says otherwise, but are taken as open shells only where all four functionals prefer that by 8 kJ/mol or more, since exact exchange favours it. Other singlet molecules are restricted and untested. r²SCAN has no exact exchange, and usually puts barriers too low. Spin–orbit coupling is left out, but for the levels of free O, OH and halogen atoms, which are from separate first-order PBE0 runs in our DFT code.", "CCSD(T)": "On restricted Hartree–Fock orbitals with a frozen core, in def2-TZVPP, plus MP2's change on going to def2-QZVPP. It isn't extrapolated to a complete basis. Transition metals' outer s and p shells, and the d shells of Ga to Br and In to I, are correlated in these valence bases with no counterpoise correction, which overbinds their saddles and complexes (by up to 26 kJ/mol, or 39%, in a few tests in MP2).", "thermal_terms": "Ideal gases at 1 bar, of rigid rotors with unscaled harmonic vibrations, each in one conformer. The entropy of modes under about 100 cm⁻¹ is damped by Grimme's formula. All the methods share these terms.", "rates": "Transition-state theory from the free reactants over each saddle, with Eckart's tunnelling. That is in series with their meeting, as hard spheres 5 Å across, and with the products' parting, by detailed balance with such a meeting (or for a single product, with its falling apart at kT/h). They're forward rates, in the limit of high pressure, with any complex in a steady state. An error of 10 kJ/mol changes one eightfold at 300 °C. The shared entropies' error can be tenfold too, and isn't in the spread."}, "known_errors": ["Against measurements on small molecules, ωB97M-V missed three of our five marks. Its reaction enthalpies are off by 7 kJ/mol on average (8%) in 27 cases with no transition metal, which passed, and by 20 (24%) in 14 with one, which missed. Its 16 rates of abstraction are off threefold on average, which passed. Its 12 other rates are off twentyfold, and their changes between like cases by 106%, which missed. The worst are its only two of transition metals: Ti(NMe2)4 with NH3 is ten million times too slow, for no known reason, and Fe(CO)4 with H2, which changes spin, 20,000 times too fast. Its 20 activation energies are off by 7 kJ/mol (42%), which missed. In that order CCSD(T), which lacks that Ti case, is off by 6%, 16%, elevenfold, eightfold and 21%. Four more cases have no calculated rate. Nearly all the rates are of silanes and germanes, and none is of Mo, W, Ru, Rh or Ir, nor of an exchange between centres, a silylation, an addition to an oxo or a transfer of O.", "In 47 random cases with a rate, most of them small, a separate search from other random starts gave one over ten times higher in 1 (2%), by 300,000 times, and over ten times lower in 2.", "DFT refines only the potential's lowest saddle for a stage, unless that fails. "], "molecules": {"SiH3N(CH3)2": {"spin": "singlet", "reacting_bonds": ["Si–H 1.49 Å, order 0.95"], "charges_e": ["Si +0.34"], "dipole_D": 1.06, "symmetry_number": 1}, "HI": {"spin": "singlet", "reacting_bonds": ["H–I 1.61 Å, order 0.99"], "dipole_D": 0.51, "symmetry_number": 1}, "SiH2IN(CH3)2": {"spin": "singlet", "reacting_bonds": ["Si–I 2.45 Å, order 1.09"], "charges_e": ["Si +0.32"], "dipole_D": 2.3, "symmetry_number": 1}, "H2": {"spin": "singlet", "reacting_bonds": ["H–H 0.76 Å, order 1.00"], "dipole_D": 0.0, "symmetry_number": 2}}, "reaction_enthalpy_at_298_K_kJ_mol": {"ωB97M-V": -85.6, "PW6B95-D3(BJ)": -89.3, "PBE0-D3(BJ)": -90.5, "r²SCAN-D4": -93.1, "CCSD(T)": -88.2, "range": "7.5 kJ/mol, 8% of their mean size", "signs": "agree"}, "of_which_zero_point_kJ_mol": -4.1, "reaction_entropy_at_298_K_J_mol_K": -32.4, "ωB97M-V_reaction_free_energy_at_1_bar_kJ_mol": {"100 °C": -73.2, "200 °C": -69.8, "300 °C": -66.5, "400 °C": -63.3}, "paths": [{"whole_spin": "singlet", "tries": 160, "path": "The lowest found. A lower one may exist.", "stages": [{"saddle_between": "the reactants' complex and the products' complex, by descents on the potential, whose saddle is like this one", "imaginary_mode_cm-1": "498i", "enthalpy_over_the_free_reactants_at_298_K_kJ_mol": {"ωB97M-V": 106.0, "PW6B95-D3(BJ)": 94.8, "PBE0-D3(BJ)": 85.3, "r²SCAN-D4": 85.0, "CCSD(T)": 110.3, "range": "25.3 kJ/mol, 26% of their mean size", "signs": "agree"}, "of_which_zero_point_kJ_mol": 7.6, "entropy_at_298_K_J_mol_K": -148.7, "parting": ["Si–H 1.78 Å, order 0.33", "H–I 2.18 Å, order 0.22"], "forming": ["Si–I 2.96 Å, order 0.52", "H–H 0.86 Å, order 0.54"], "other_bonds_between_the_two": ["Si–H 1.86 Å, order 0.20"], "charge_on_the_first_reactants_atoms_e": 0.32, "structure_Å": "C 0.00 0.00 0.00; H 0.22 0.84 0.68; H -0.43 0.42 -0.92; H -0.76 -0.64 0.48; N 1.19 -0.78 -0.30; C 2.24 -0.01 -0.97; H 3.10 -0.66 -1.20; H 2.59 0.83 -0.35; H 1.86 0.40 -1.92; Si 1.48 -2.31 0.38; H 2.62 -2.84 -0.37; H 2.13 -1.58 1.86; H 0.15 -2.83 0.70; I 2.22 -4.58 2.11; H 2.22 -2.40 2.08"}]}], "rates": {"°C": [100, 200, 300, 400], "log10_rate_constant_cm3_per_molecule_and_s": {"ωB97M-V": [-29.0, -25.7, -23.5, -22.0], "PW6B95-D3(BJ)": [-27.4, -24.4, -22.5, -21.1], "PBE0-D3(BJ)": [-26.1, -23.4, -21.6, -20.4], "r²SCAN-D4": [-26.0, -23.4, -21.6, -20.3], "CCSD(T)": [-29.6, -26.2, -23.9, -22.3], "range": [3.6, 2.8, 2.3, 2.0]}, "ωB97M-V_log10_chance_per_collision": [-19.5, -16.2, -14.1, -12.6], "ωB97M-V_limited_at_300_°C_by": "a saddle", "ωB97M-V_tunnelling_factor_at_the_highest_saddle": [1.2, 1.1, 1.1, 1.1]}, "run_times": ["search over shapes, conformers and spins, with the learned potential OrbMol-v2, 4 runs (2 to 13 atoms): 7 to 38 s each on 4 vCPUs (AMD EPYC, Intel Xeon).", "ωB97X-D3(BJ) relaxations and vibrations, and single points in four functionals, in PySCF, 3 runs (2 to 13 atoms): 8 to 245 s each on 4 vCPUs (AMD EPYC).", "ωB97X-D3(BJ) relaxations and vibrations, and single points in four functionals, in PySCF (13 atoms): 322 s on 8 vCPUs (AMD EPYC).", "search for a reaction's path, with the learned potential OrbMol-v2, 2 runs (15 atoms): 226 to 411 s each on 16 vCPUs (AMD EPYC, Intel Xeon).", "ωB97X-D3(BJ) saddle search and vibrations, and single points in four functionals, in PySCF (15 atoms): 315 s on 8 vCPUs (AMD EPYC).", "CCSD(T) in a triple-zeta basis, and MP2 in that and a quadruple-zeta one, in PySCF, 2 runs (13 to 15 atoms): 914 to 1,129 s each on 16 vCPUs (AMD EPYC, Intel Xeon).", "CCSD(T) in a triple-zeta basis, and MP2 in that and a quadruple-zeta one, in PySCF (13 atoms): 349 s on 8 vCPUs (AMD EPYC).", "CCSD(T) in a triple-zeta basis, and MP2 in that and a quadruple-zeta one, in PySCF, 2 runs (2 atoms): 4 to 5 s each on 4 vCPUs (AMD EPYC)."]}